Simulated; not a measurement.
{"material": "Fd-3m ZnGa₂O₄(100) on P4₂/nmc HfO₂(001)", "family": "junctions of semiconductors and insulators", "design": {"substrate": "HfO2 P4_2/nmc", "film": "ZnGa2O4", "fit": 1}, "method": "One abrupt interface between two stoichiometric slabs in vacuum, at 0 K, with the film strained to the substrate. Indices are on the axes of each space group's standard setting. Each crystal was relaxed beforehand in r²SCAN+rVV10 in VASP. The learned potential PET-MAD ranked its faces and endings, and with D3 chose the arrangement, and but for magnetic metals and some other magnets set the film's thinning and inner displacements and each slab's far face, which DFT holds as they are. r²SCAN+rVV10 in our DFT code (PAW, 480 eV, dipole correction) relaxed up to 6 Å on each side of the interface, and the same atoms of each slab alone, for up to three pairs of endings. The values are those of the pair with the highest work of separation less the cost of its two cuts, which is the potential's less what the bare slabs gain in DFT. Band edges are those of the unstrained bulk crystals in HSE06, plus any spin–orbit shift from r²SCAN in VASP, lined up by the atoms' potentials in each slab's middle, and followed to the interface along any field there.", "check_against_measurements": {"summary": "The valence offsets were compared with published measurements on 103 pairs, whatever face was measured, and the conduction offsets on 40, many of them derived from measured gaps. They were 0.91 and 0.93 eV off (root mean square). Half of the valence offsets were within 0.38 eV, but 19 missed by over 1 eV, and the worst by 3.9 eV. Sorted afterwards, those with a face that is said to be made neutral by a partly filled plane, or with a warning of a field, did no better than predicting no change, and those with a gap of over 6 eV were about 1.2 eV off. The work and the dipole are unchecked. About a fifth of the library was added after this comparison: most of its magnets, ordered alloys and semimetals, every crystal of over 24 atoms, and those with Pr, Nd or a noble gas.", "properties": {"valence offset": {"bar": "missed, with a mean error in a change of 0.92 eV, against a bar of 0.35 and 1.76 for predicting no change", "least_change_taken_as_resolved": "0.95 eV"}, "conduction offset": {"bar": "missed, with a mean error in a change of 0.70 eV, against a bar of 0.35 and 1.42 for predicting no change", "least_change_taken_as_resolved": "0.95 eV"}}}, "known_limit": "Our DFT code often warns that a k-mesh, which is shifted off Γ, lacks the crystal's symmetry. For 107 bulk crystals with that warning, the HSE06 gaps were within 0.1 eV of VASP's. Its effect on the slabs is untested.", "warnings": ["Nothing tests how far the two crystals would react in time, or whether this interface could be grown. Other faces, endings or oxygen contents can give very different values."], "caution": "Some of these results are doubtful; see the notes after them.", "substrate": {"formula": "HfO2", "space_group": "P4_2/nmc", "lattice_lengths_A": [3.564, 3.564, 5.152], "face": "(001)", "cells_in_the_ending": 1, "outer_planes_before_relaxing": "O, Hf at 1.0 Å, O at 2.1 Å, O at 2.6 Å", "on_the_relaxed_bare_face": "each element's outermost atom lies at a depth of 0.0 Å for O and 0.9 Å for Hf", "hse06_gap_eV": 6.3, "r2scan_rvv10_gap_without_spin_orbit_coupling_eV": 5.16, "spin_orbit_coupling_included": true, "bare_ionisation_energy_eV": 9.08, "bare_electron_affinity_eV": 2.78}, "film": {"formula": "ZnGa2O4", "space_group": "Fd-3m", "lattice_lengths_A": [8.322, 8.322, 8.322], "face": "(100)", "cells_in_the_ending": 1, "outer_planes_before_relaxing": "GaO₂, Zn at 1.1 Å, Ga₂O₄ at 2.2 Å (the cut goes through a plane of Ga₂O₄, and leaves it partly filled, with GaO₂)", "on_the_relaxed_bare_face": "each element's outermost atom lies at a depth of 0.0 Å for O, 0.6 Å for Ga and 1.2 Å for Zn", "note": "The lattice lengths are the unstrained crystal's, and the bare levels the strained film's.", "hse06_gap_eV": 4.42, "r2scan_rvv10_gap_without_spin_orbit_coupling_eV": 3.2, "spin_orbit_coupling_included": true, "bare_ionisation_energy_eV": 9.86, "bare_electron_affinity_eV": 5.45}, "fit": "2 cells of ZnGa₂O₄(100) on 5 of HfO₂(001), with [010] along [120], in 63.5 Å² and 231 atoms; the film is strained by −4.2% and −4.2% in the plane and +5.1% along its normal", "values": {"valence_offset_eV": -0.18, "conduction_offset_eV": -2.06, "work_of_separation_J_per_m2": 2.5, "shortest_distance_across_A": 1.9, "interface_dipole_eV": 0.61, "alignment": "staggered (type II), with the lower conduction edge in ZnGa₂O₄ and the higher valence edge in HfO₂"}, "standard_errors": {}, "definitions": {"valence_offset_eV": "The film's valence edge less the substrate's.", "conduction_offset_eV": "The film's conduction edge less the substrate's.", "work_of_separation_J_per_m2": "The energy to part the interface into two relaxed slabs, with the film still strained.", "shortest_distance_across_A": "The shortest distance between an atom of the substrate and one of the film.", "interface_dipole_eV": "How far joining raises the film's levels against the substrate's, from where a common vacuum level puts them."}, "search": ["the learned potential PET-MAD, with D3's dispersion, relaxed 48 placings of 2 pairs of endings, and has a work of separation of 2.40 J/m² for this one", "HfO₂ ends, before relaxing and in one cell of its face, in O, Hf at 1.0 Å, O at 2.1 Å, O at 2.6 Å", "ZnGa₂O₄ ends, before relaxing and in one cell of its face, in GaO₂, Zn at 1.1 Å, Ga₂O₄ at 2.2 Å (the cut goes through a plane of Ga₂O₄, and leaves it partly filled, with GaO₂)"], "other_endings": ["in the same DFT with ZnGa₂O₄ ending in another arrangement of the same planes, which ranks 0.05 J/m² behind: valence offset −0.18 eV, conduction offset −2.07 eV, dipole +0.61 eV and work of separation 2.50 J/m², with a bare ionisation energy of 9.87 eV for ZnGa₂O₄ and Ga–O nearest across (its joined cell's furthest atom, of O, moved 2.75 Å; less sure, for a rearranged joined cell and a rearranged bare slab)", "another pair of endings ties with the first, in this ranking or in the potential's alone, so its values could have come first"], "bonding": "shortest distance across 1.90 Å (Ga–O, the film's atom first); contacts within 1.17 times their covalent radii and 0.7 Å of both atoms' shortest: Ga–O 6.3 per nm² at 1.90–2.02 Å, Zn–O 3.1 per nm² at 2.03–2.11 Å, O–Hf 11.0 per nm² at 2.13–2.38 Å", "structure": {"cell_A": [[3.564, 7.128, 0.0], [-7.128, 3.564, 0.0], [0.0, 0.0, 51.2]], "symbols": "O Hf O O Hf O O Hf O O Hf O O Hf O O Hf O O Hf O O Hf O O Hf O O Hf O O Hf O O Hf O O Hf O O Hf O O Hf O O Hf O O Hf O O Hf O O Hf O O Hf O O Hf O O Hf O O Hf O O Hf O O Hf O O Hf O O Hf O O Hf O O Hf O O Hf O O Hf O O Hf O O Hf O O Hf O O Hf O O O Ga Zn O O Ga Ga O O Zn O O Ga Ga O O Zn O O Ga Ga O O Zn O O Ga Ga O O Zn O O Ga Ga O O Zn O O Ga Ga O O Zn O O Ga Ga O O Zn O O Ga Ga O O Zn Ga O O O O Ga Zn O O Ga Ga O O Zn O O Ga Ga O O Zn O O Ga Ga O O Zn O O Ga Ga O O Zn O O Ga Ga O O Zn O O Ga Ga O O Zn O O Ga Ga O O Zn O O Ga Ga O O Zn Ga O O", "substrate_atoms": 105, "positions_from_the_learned_potential_A": [[-1.81, 3.57, 6.52], [-1.8, 5.35, 7.46], [-3.59, 5.36, 8.4], [-1.8, 3.57, 9.13], [-3.59, 3.56, 10.1], [-3.57, 5.35, 11.1], [-1.78, 3.56, 11.7], [-1.78, 5.35, 12.71], [-3.56, 5.35, 13.75], [-1.78, 3.56, 14.25], [-3.56, 3.56, 15.29], [-3.56, 5.35, 16.32], [-1.78, 3.56, 16.82], [-1.78, 5.35, 17.86], [-3.56, 5.36, 18.88], [-1.77, 3.61, 19.49], [-3.58, 3.57, 20.48], [-3.56, 5.41, 21.48], [-1.85, 3.54, 22.16], [-1.87, 5.4, 23.01], [-3.55, 5.22, 24.09], [-1.81, 7.14, 6.52], [-1.8, 8.92, 7.46], [-3.59, 8.92, 8.4], [-1.8, 7.14, 9.13], [-3.59, 7.13, 10.1], [-3.57, 8.91, 11.1], [-1.78, 7.13, 11.7], [-1.78, 8.91, 12.71], [-3.56, 8.91, 13.75], [-1.78, 7.13, 14.25], [-3.56, 7.13, 15.29], [-3.56, 8.91, 16.32], [-1.78, 7.13, 16.82], [-1.78, 8.91, 17.86], [-3.57, 8.93, 18.86], [-1.75, 7.14, 19.37], [-3.51, 7.19, 20.42], [-3.23, 8.93, 21.34], [-1.7, 7.13, 21.97], [-1.83, 8.93, 23.11], [-3.82, 8.97, 23.78], [-5.37, 3.57, 6.52], [-5.37, 5.35, 7.46], [-0.02, 1.79, 8.4], [-5.37, 3.57, 9.13], [3.54, 7.13, 10.1], [-0.0, 1.78, 11.1], [-5.34, 3.56, 11.7], [-5.35, 5.35, 12.71], [0.0, 1.78, 13.75], [-5.35, 3.56, 14.25], [0.0, 0.0, 15.29], [0.0, 1.78, 16.32], [-5.35, 3.56, 16.82], [-5.35, 5.35, 17.86], [-0.0, 1.85, 18.9], [-5.36, 3.63, 19.45], [3.53, 7.11, 20.45], [0.0, 1.76, 21.5], [-5.22, 3.61, 22.14], [-5.29, 5.44, 23.0], [-0.07, 1.71, 24.12], [1.76, 3.57, 6.52], [1.76, 5.35, 7.46], [-0.02, 5.36, 8.4], [1.76, 3.57, 9.13], [-0.02, 3.56, 10.1], [-0.0, 5.35, 11.1], [-5.34, 7.13, 11.7], [1.78, 5.35, 12.71], [-0.0, 5.35, 13.75], [1.78, 3.56, 14.25], [0.0, 3.56, 15.29], [-0.0, 5.35, 16.32], [1.78, 3.56, 16.82], [1.78, 5.35, 17.86], [0.01, 5.35, 18.94], [-5.33, 7.15, 19.42], [0.03, 3.52, 20.46], [-0.08, 5.28, 21.61], [1.79, 3.62, 21.98], [1.37, 5.21, 23.28], [-0.4, 4.89, 24.39], [1.76, 7.14, 6.52], [-1.8, 1.79, 7.46], [-0.02, 8.92, 8.4], [1.76, 7.14, 9.13], [-0.02, 7.13, 10.1], [-0.0, 8.91, 11.1], [1.78, 7.13, 11.7], [-1.78, 1.78, 12.71], [-3.56, 1.78, 13.75], [1.78, 7.13, 14.25], [0.0, 7.13, 15.29], [-3.56, 1.78, 16.32], [1.78, 7.13, 16.82], [-1.78, 1.78, 17.86], [-3.57, 1.87, 18.87], [1.78, 7.17, 19.38], [0.01, 7.04, 20.47], [0.09, 8.86, 21.41], [1.79, 6.94, 21.92], [-1.93, 1.64, 22.91], [-3.52, 2.01, 23.99], [-5.14, 4.67, 44.68], [-4.58, 7.63, 44.12], [1.32, 5.32, 44.05], [-5.52, 5.93, 43.35], [-0.95, 4.53, 42.39], [1.88, 5.65, 42.21], [2.85, 7.29, 41.96], [-1.78, 2.79, 42.4], [-4.25, 6.4, 41.9], [-0.02, 1.94, 42.23], [0.39, 5.09, 41.05], [-1.65, 2.82, 40.13], [2.8, 7.45, 40.04], [0.08, 2.06, 39.94], [-4.36, 6.49, 39.95], [-5.3, 4.78, 39.81], [1.0, 3.74, 39.81], [-2.12, 4.19, 38.85], [-4.45, 6.46, 37.92], [0.16, 2.05, 37.92], [0.98, 3.81, 37.77], [-5.26, 4.7, 37.77], [-0.73, 4.73, 37.62], [1.79, 5.57, 37.62], [-1.25, 1.59, 36.68], [-5.24, 4.63, 35.74], [0.96, 3.89, 35.74], [1.87, 5.6, 35.58], [-0.81, 4.7, 35.58], [-1.72, 3.0, 35.43], [2.78, 7.3, 35.43], [-5.71, 6.04, 34.49], [-0.88, 4.68, 33.55], [1.95, 5.62, 33.55], [2.76, 7.38, 33.4], [-1.7, 2.92, 33.4], [-4.29, 6.51, 33.24], [0.01, 2.01, 33.24], [0.53, 5.15, 32.3], [-1.67, 2.84, 31.36], [2.74, 7.46, 31.36], [0.09, 2.03, 31.21], [-4.37, 6.49, 31.21], [-5.28, 4.78, 31.06], [1.0, 3.73, 31.06], [-2.1, 4.27, 30.14], [-4.5, 6.47, 29.19], [0.13, 2.03, 29.15], [0.88, 3.81, 29.03], [-5.28, 4.7, 29.01], [-0.74, 4.77, 28.91], [1.81, 5.56, 28.93], [-1.29, 1.68, 27.83], [-5.17, 4.67, 27.02], [0.9, 3.94, 27.01], [1.95, 5.57, 27.05], [-0.75, 4.81, 26.35], [-1.67, 3.15, 26.56], [2.92, 7.2, 26.69], [0.93, 2.36, 25.87], [-3.42, 6.87, 25.25], [-5.19, 7.0, 24.57], [-5.66, 3.16, 24.91], [0.2, 6.45, 44.68], [-2.8, 2.29, 44.12], [-4.03, 3.54, 44.05], [-0.18, 7.72, 43.35], [-2.73, 9.88, 42.39], [-3.47, 3.87, 42.21], [-2.5, 5.5, 41.96], [-3.56, 8.14, 42.4], [1.1, 8.18, 41.9], [-1.8, 7.28, 42.23], [-4.96, 3.31, 41.05], [-3.43, 8.17, 40.13], [-2.55, 5.67, 40.04], [-1.71, 7.41, 39.94], [0.99, 8.27, 39.95], [0.04, 6.56, 39.81], [-0.78, 9.09, 39.81], [-3.9, 9.54, 38.85], [0.9, 8.25, 37.92], [-1.62, 7.4, 37.92], [-0.8, 9.16, 37.77], [0.09, 6.49, 37.77], [-2.51, 10.07, 37.62], [-3.56, 3.79, 37.62], [-3.03, 6.93, 36.68], [0.11, 6.41, 35.74], [-0.83, 9.24, 35.74], [-3.48, 3.81, 35.58], [-2.59, 10.05, 35.58], [-3.5, 8.35, 35.43], [-2.57, 5.52, 35.43], [-0.36, 7.82, 34.49], [-2.67, 10.03, 33.55], [-3.4, 3.83, 33.55], [-2.59, 5.59, 33.4], [-3.48, 8.27, 33.4], [1.06, 8.29, 33.24], [-1.77, 7.36, 33.24], [-4.81, 3.37, 32.3], [-3.46, 8.19, 31.36], [-2.61, 5.67, 31.36], [-1.7, 7.38, 31.21], [0.98, 8.27, 31.21], [0.07, 6.56, 31.06], [-0.78, 9.08, 31.06], [-3.87, 9.63, 30.13], [0.94, 8.23, 29.15], [-1.6, 7.43, 29.19], [-0.74, 9.17, 29.04], [0.07, 6.47, 29.01], [-2.47, 10.04, 28.83], [-3.53, 3.82, 28.9], [-3.01, 6.87, 28.07], [0.18, 6.41, 26.91], [-0.64, 9.22, 27.01], [-3.36, 3.88, 26.94], [-2.38, 9.94, 26.79], [-3.51, 8.25, 26.67], [-2.6, 5.62, 26.6], [-0.15, 7.86, 25.54], [3.22, 7.07, 24.75], [1.39, 7.03, 24.42], [-1.8, 7.25, 24.49]], "relaxed_positions_A": [[-1.81, 3.57, 6.52], [-1.8, 5.35, 7.46], [-3.59, 5.36, 8.4], [-1.8, 3.57, 9.13], [-3.59, 3.56, 10.1], [-3.57, 5.35, 11.1], [-1.78, 3.56, 11.7], [-1.78, 5.35, 12.71], [-3.56, 5.35, 13.75], [-1.78, 3.56, 14.25], [-3.56, 3.56, 15.29], [-3.56, 5.35, 16.32], [-1.78, 3.56, 16.82], [-1.78, 5.35, 17.86], [-3.56, 5.36, 18.89], [-1.78, 3.61, 19.49], [-3.58, 3.57, 20.48], [-3.55, 5.41, 21.48], [-1.83, 3.54, 22.15], [-1.86, 5.4, 23.0], [-3.54, 5.21, 24.08], [-1.81, 7.14, 6.52], [-1.8, 8.92, 7.46], [-3.59, 8.92, 8.4], [-1.8, 7.14, 9.13], [-3.59, 7.13, 10.1], [-3.57, 8.91, 11.1], [-1.78, 7.13, 11.7], [-1.78, 8.91, 12.71], [-3.56, 8.91, 13.75], [-1.78, 7.13, 14.25], [-3.56, 7.13, 15.29], [-3.56, 8.91, 16.32], [-1.78, 7.13, 16.82], [-1.78, 8.91, 17.86], [-3.57, 8.93, 18.87], [-1.75, 7.14, 19.37], [-3.51, 7.19, 20.42], [-3.22, 8.94, 21.34], [-1.69, 7.13, 21.97], [-1.82, 8.93, 23.11], [-3.81, 8.97, 23.77], [-5.37, 3.57, 6.52], [-5.37, 5.35, 7.46], [-0.02, 1.79, 8.4], [-5.37, 3.57, 9.13], [3.54, 7.13, 10.1], [-0.0, 1.78, 11.1], [-5.34, 3.56, 11.7], [-5.35, 5.35, 12.71], [0.0, 1.78, 13.75], [-5.35, 3.56, 14.25], [0.0, 0.0, 15.29], [0.0, 1.78, 16.32], [-5.35, 3.56, 16.82], [-5.35, 5.35, 17.86], [-0.01, 1.85, 18.9], [-5.36, 3.63, 19.45], [3.53, 7.11, 20.45], [0.02, 1.76, 21.5], [-5.19, 3.61, 22.13], [-5.27, 5.43, 22.98], [-0.06, 1.7, 24.11], [1.76, 3.57, 6.52], [1.76, 5.35, 7.46], [-0.02, 5.36, 8.4], [1.76, 3.57, 9.13], [-0.02, 3.56, 10.1], [-0.0, 5.35, 11.1], [-5.34, 7.13, 11.7], [1.78, 5.35, 12.71], [0.0, 5.35, 13.75], [1.78, 3.56, 14.25], [0.0, 3.56, 15.29], [0.0, 5.35, 16.32], [1.78, 3.56, 16.82], [1.78, 5.35, 17.86], [0.01, 5.35, 18.95], [-5.33, 7.15, 19.42], [0.03, 3.53, 20.45], [-0.07, 5.29, 21.62], [1.8, 3.63, 21.97], [1.38, 5.21, 23.27], [-0.4, 4.88, 24.38], [1.76, 7.14, 6.52], [-1.8, 1.79, 7.46], [-0.02, 8.92, 8.4], [1.76, 7.14, 9.13], [-0.02, 7.13, 10.1], [-0.0, 8.91, 11.1], [1.78, 7.13, 11.7], [-1.78, 1.78, 12.71], [-3.56, 1.78, 13.75], [1.78, 7.13, 14.25], [0.0, 7.13, 15.29], [-3.56, 1.78, 16.32], [1.78, 7.13, 16.82], [-1.78, 1.78, 17.86], [-3.57, 1.86, 18.88], [1.78, 7.17, 19.37], [0.0, 7.05, 20.46], [0.1, 8.86, 21.41], [1.8, 6.95, 21.92], [-1.92, 1.65, 22.9], [-3.51, 2.02, 23.99], [-5.14, 4.66, 44.67], [-4.58, 7.63, 44.11], [1.32, 5.32, 44.04], [-5.52, 5.92, 43.33], [-0.95, 4.52, 42.37], [1.88, 5.64, 42.2], [2.85, 7.28, 41.95], [-1.78, 2.78, 42.39], [-4.24, 6.39, 41.88], [-0.02, 1.93, 42.22], [0.39, 5.08, 41.04], [-1.65, 2.81, 40.12], [2.8, 7.44, 40.03], [0.08, 2.05, 39.93], [-4.36, 6.48, 39.94], [-5.3, 4.77, 39.8], [1.0, 3.73, 39.8], [-2.12, 4.18, 38.84], [-4.45, 6.45, 37.91], [0.17, 2.04, 37.91], [0.98, 3.8, 37.76], [-5.26, 4.69, 37.76], [-0.72, 4.72, 37.61], [1.79, 5.56, 37.61], [-1.25, 1.58, 36.67], [-5.24, 4.62, 35.73], [0.96, 3.88, 35.73], [1.87, 5.59, 35.57], [-0.8, 4.69, 35.57], [-1.72, 2.99, 35.42], [2.78, 7.29, 35.42], [-5.71, 6.03, 34.48], [-0.88, 4.67, 33.54], [1.95, 5.61, 33.54], [2.76, 7.37, 33.39], [-1.69, 2.91, 33.38], [-4.29, 6.5, 33.23], [0.01, 2.0, 33.23], [0.53, 5.14, 32.29], [-1.67, 2.83, 31.35], [2.74, 7.45, 31.35], [0.09, 2.02, 31.2], [-4.37, 6.48, 31.2], [-5.28, 4.77, 31.05], [1.0, 3.73, 31.04], [-2.1, 4.26, 30.13], [-4.49, 6.46, 29.18], [0.13, 2.02, 29.14], [0.88, 3.8, 29.02], [-5.28, 4.69, 29.0], [-0.74, 4.76, 28.92], [1.81, 5.55, 28.92], [-1.29, 1.66, 27.82], [-5.17, 4.66, 27.01], [0.9, 3.93, 27.0], [1.95, 5.57, 27.04], [-0.75, 4.81, 26.33], [-1.66, 3.14, 26.57], [2.93, 7.19, 26.69], [0.94, 2.35, 25.86], [-3.4, 6.86, 25.24], [-5.18, 7.0, 24.57], [-5.66, 3.15, 24.92], [0.2, 6.44, 44.67], [-2.79, 2.28, 44.11], [-4.03, 3.53, 44.04], [-0.17, 7.71, 43.33], [-2.73, 9.87, 42.37], [-3.47, 3.86, 42.2], [-2.5, 5.49, 41.95], [-3.56, 8.13, 42.39], [1.1, 8.17, 41.88], [-1.8, 7.27, 42.22], [-4.96, 3.3, 41.04], [-3.43, 8.16, 40.12], [-2.55, 5.66, 40.03], [-1.7, 7.4, 39.93], [0.99, 8.26, 39.94], [0.04, 6.56, 39.8], [-0.78, 9.08, 39.8], [-3.9, 9.53, 38.84], [0.9, 8.24, 37.91], [-1.62, 7.39, 37.91], [-0.8, 9.15, 37.76], [0.09, 6.48, 37.76], [-2.51, 10.06, 37.61], [-3.55, 3.78, 37.61], [-3.03, 6.92, 36.67], [0.11, 6.4, 35.73], [-0.82, 9.23, 35.73], [-3.48, 3.8, 35.57], [-2.59, 10.04, 35.57], [-3.5, 8.34, 35.42], [-2.56, 5.51, 35.42], [-0.36, 7.81, 34.48], [-2.66, 10.02, 33.54], [-3.4, 3.83, 33.54], [-2.59, 5.59, 33.39], [-3.48, 8.26, 33.38], [1.06, 8.28, 33.23], [-1.77, 7.35, 33.23], [-4.81, 3.36, 32.29], [-3.45, 8.18, 31.35], [-2.61, 5.66, 31.35], [-1.69, 7.37, 31.2], [0.98, 8.26, 31.2], [0.07, 6.56, 31.05], [-0.78, 9.07, 31.04], [-3.87, 9.62, 30.11], [0.94, 8.22, 29.14], [-1.59, 7.42, 29.19], [-0.74, 9.16, 29.03], [0.07, 6.46, 28.99], [-2.46, 10.03, 28.82], [-3.53, 3.81, 28.88], [-3.01, 6.87, 28.06], [0.18, 6.4, 26.92], [-0.64, 9.21, 27.01], [-3.36, 3.87, 26.93], [-2.38, 9.93, 26.78], [-3.51, 8.24, 26.66], [-2.59, 5.61, 26.59], [-0.14, 7.86, 25.54], [3.22, 7.07, 24.75], [1.39, 7.01, 24.43], [-1.78, 7.25, 24.49]], "largest_force_eV_per_A": 0.017}, "notes_on_the_results": {"warnings": ["ZnGa₂O₄'s bare levels, and so the dipole, are those of its partly filled plane, and may be far from a real surface's. So may the line-up, where the crystals hardly bond.", "The joined cell has rearranged, moving an atom of Ga in ZnGa₂O₄ by 3.3 Å, and another search could end elsewhere.", "Alone, the slab of ZnGa₂O₄ has rearranged, moving an atom of Ga by 2.4 Å. Its bare levels are that slab's, and the work is measured against it."]}, "run_times": ["structure search with the learned potential PET-MAD and D3 (231 atoms): 1,137 s on 16 vCPUs (AMD EPYC).", "r²SCAN+rVV10 potentials and edges of a bulk crystal in our DFT code, 2 runs (6 to 14 atoms): 4 s each on 16 vCPUs (AMD EPYC).", "HSE06 band edges of a bulk crystal in our DFT code, 2 runs (6 to 14 atoms): 7 to 18 s each on 16 vCPUs (AMD EPYC, Intel Xeon).", "r²SCAN+rVV10 relaxation of a slab in our DFT code, 5 runs (105 to 231 atoms): 65 to 665 s each on 16 vCPUs (AMD EPYC, Intel Xeon).", "r²SCAN+rVV10 single point of a slab in our DFT code, 2 runs (231 atoms): 467 to 498 s each on 60 vCPUs (Intel Xeon).", "r²SCAN+rVV10 single point of a slab in our DFT code, 3 runs (105 to 126 atoms): 113 to 123 s each on 16 vCPUs (AMD EPYC)."]}